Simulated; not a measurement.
{"reaction": "Rh(C2H4)2(acac) + CH4 → RhH(C2H4)2(acac)(CH3)", "what": "Oxidative addition in the gas: the metal inserts into the C–H bond of CH4.", "abbreviations": {"acac": "acetylacetonate, C5H7O2"}, "about": "One reaction of two uncharged molecules in the gas. The first is a precursor for atomic layer or chemical vapour deposition, a fragment of one or the product of its earlier exchanges, and the other a co-reactant, etchant, by-product or radical that it may meet. Such reactions run where doses overlap, and are only analogues of those on a surface. The reaction was listed by rule, so the same pair may react faster in another way, and its molecules may never have been made. Each is taken as a monomer, though some, such as BH3 and many of Al's, dimerise. Formulas show which atoms are joined, and no multiple bonds.", "method": {"program": "PySCF 2.15.1, in Gaussian basis sets with density fitting. Elements beyond Kr have scalar-relativistic core potentials, and lighter ones no relativity.", "search": "The learned potential OrbMol-v2 searched each molecule's shapes, conformers and spins. It sought the path from random guesses with the bonds half made, and by drawing the free molecules together, and followed each saddle down on both sides. Isomers of one complex are taken to interconvert freely.", "structures": "The lowest few forms of each molecule and the lowest path's saddles were relaxed in ωB97X-D3(BJ), in def2-TZVP with def2-SVP on C and H. So were that path's intermediates, and the reactants' complex and the deepest one where the potential binds them by over 34 kJ/mol, in one whole spin. That functional also gave the harmonic vibrations (by finite differences), the dipoles, the Mayer bond orders and the Hirshfeld charges, whose free atoms are spherical, spin-restricted Hartree–Fock ones.", "energies": "Single points on those structures in def2-TZVPD, with no counterpoise correction. ωB97M-V is the main method, and each molecule has the spin that is lowest in it. Open shells are unrestricted, and so is a singlet saddle, pair's complex or molecule with a partly filled d shell, where ωB97X-D3(BJ) finds that lower. Those states were tested for stability only in that functional, from which the others start. The d⁰ molecules of Cr, Ru and Os were tested too, unless a doubt says otherwise, but are taken as open shells only where all four functionals prefer that by 8 kJ/mol or more, since exact exchange favours it. Other singlet molecules are restricted and untested. r²SCAN has no exact exchange, and usually puts barriers too low. Spin–orbit coupling is left out, but for the levels of free O, OH and halogen atoms, which are from separate first-order PBE0 runs in our DFT code.", "thermal_terms": "Ideal gases at 1 bar, of rigid rotors with unscaled harmonic vibrations, each in one conformer. The entropy of modes under about 100 cm⁻¹ is damped by Grimme's formula. All the methods share these terms.", "rates": "Transition-state theory from the free reactants over each saddle, with Eckart's tunnelling. That is in series with their meeting, as hard spheres 5 Å across, and with the products' parting, by detailed balance with such a meeting (or for a single product, with its falling apart at kT/h). They're forward rates, in the limit of high pressure, with any complex in a steady state. An error of 10 kJ/mol changes one eightfold at 300 °C. The shared entropies' error can be tenfold too, and isn't in the spread.", "starts": "The second search also started from like pairs' saddles."}, "known_errors": ["Against measurements on small molecules, ωB97M-V missed three of our five marks. Its reaction enthalpies are off by 7 kJ/mol on average (8%) in 27 cases with no transition metal, which passed, and by 20 (24%) in 14 with one, which missed. Its 16 rates of abstraction are off threefold on average, which passed. Its 12 other rates are off twentyfold, and their changes between like cases by 106%, which missed. The worst are its only two of transition metals: Ti(NMe2)4 with NH3 is ten million times too slow, for no known reason, and Fe(CO)4 with H2, which changes spin, 20,000 times too fast. Its 20 activation energies are off by 7 kJ/mol (42%), which missed. In that order CCSD(T), which lacks that Ti case, is off by 6%, 16%, elevenfold, eightfold and 21%. Four more cases have no calculated rate. Nearly all the rates are of silanes and germanes, and none is of Mo, W, Ru, Rh or Ir, nor of an exchange between centres, a silylation, an addition to an oxo or a transfer of O.", "In 47 random cases with a rate, most of them small, a separate search from other random starts gave one over ten times higher in 1 (2%), by 300,000 times, and over ten times lower in 2.", "DFT refines only the potential's lowest saddle for a stage, unless that fails. "], "molecules": {"Rh(C2H4)2(acac)": {"spin": "singlet", "charges_e": ["Rh +0.36"], "dipole_D": 1.29, "symmetry_number": 2}, "CH4": {"spin": "singlet", "reacting_bonds": ["C–H 1.10 Å, order 1.00"], "dipole_D": 0.0, "symmetry_number": 12}, "RhH(C2H4)2(acac)(CH3)": {"search": "This form is from a further search, which started from a like molecule's form. It's 6 kJ/mol under the first search's in ωB97M-V, from which the path was sought.", "spin": "singlet", "reacting_bonds": ["Rh–C 2.03 Å, order 1.05", "Rh–H 1.55 Å, order 0.72"], "charges_e": ["Rh +0.41"], "dipole_D": 1.17, "symmetry_number": 1}}, "the_parted_bond_in_the_product": "C–H 2.49 Å, order 0.03", "reaction_enthalpy_at_298_K_kJ_mol": {"ωB97M-V": 98.6, "PW6B95-D3(BJ)": 114.7, "PBE0-D3(BJ)": 106.1, "r²SCAN-D4": 96.2, "range": "18.5 kJ/mol, 18% of their mean size", "signs": "agree"}, "of_which_zero_point_kJ_mol": -0.2, "reaction_entropy_at_298_K_J_mol_K": -129.9, "ωB97M-V_reaction_free_energy_at_1_bar_kJ_mol": {"100 °C": 147.2, "200 °C": 160.1, "300 °C": 172.8, "400 °C": 185.2}, "paths": [{"whole_spin": "singlet", "tries": 178, "path": "The lowest that one search found. A lower one may exist.", "another_search": "Those tries were in two searches, and the other's path is 1.5 powers of ten slower at 300 °C in ωB97M-V.", "stages": [{"saddle_between": "the reactants' complex and the product, by descents on the potential, whose saddle is like this one", "imaginary_mode_cm-1": "756i", "enthalpy_over_the_free_reactants_at_298_K_kJ_mol": {"ωB97M-V": 138.7, "PW6B95-D3(BJ)": 151.7, "PBE0-D3(BJ)": 137.0, "r²SCAN-D4": 122.6, "range": "29.1 kJ/mol, 21% of their mean size", "signs": "agree"}, "of_which_zero_point_kJ_mol": -2.7, "entropy_at_298_K_J_mol_K": -132.6, "parting": ["C–H 1.63 Å, order 0.24"], "forming": ["Rh–C 2.09 Å, order 0.87", "Rh–H 1.51 Å, order 0.67"], "charge_on_the_first_reactants_atoms_e": 0.06, "structure_Å": "Rh 0.00 0.00 0.00; C 1.98 -0.50 -0.76; H 2.62 0.31 -0.40; H 2.00 -0.68 -1.84; C 1.55 -1.50 0.12; H 1.19 -2.45 -0.27; H 1.86 -1.49 1.16; C -1.55 1.49 0.14; H -1.55 1.80 1.19; H -2.50 1.10 -0.24; C -0.58 1.97 -0.74; H 0.21 2.64 -0.38; H -0.77 1.99 -1.81; C 1.83 1.87 3.53; H 1.61 2.91 3.25; H 2.88 1.67 3.26; H 1.71 1.76 4.62; C 0.93 0.94 2.74; O 1.04 1.06 1.48; C 0.09 0.07 3.45; H 0.14 0.11 4.54; C -0.81 -0.87 2.88; C -1.64 -1.73 3.81; H -1.42 -2.79 3.59; H -1.44 -1.53 4.87; H -2.71 -1.57 3.59; O -1.00 -1.06 1.65; C -1.14 -1.17 -1.30; H -0.58 -1.89 -1.92; H -1.86 -0.64 -1.94; H -1.69 -1.73 -0.53; H -0.02 -0.01 -1.51"}]}], "rates": {"°C": [100, 200, 300, 400], "log10_rate_constant_cm3_per_molecule_and_s": {"ωB97M-V": [-32.6, -28.3, -25.5, -23.5], "PW6B95-D3(BJ)": [-34.4, -29.8, -26.7, -24.5], "PBE0-D3(BJ)": [-32.4, -28.1, -25.3, -23.3], "r²SCAN-D4": [-30.3, -26.6, -24.0, -22.2], "range": [4.1, 3.2, 2.7, 2.3]}, "ωB97M-V_log10_chance_per_collision": [-23.3, -19.1, -16.4, -14.4], "ωB97M-V_limited_at_300_°C_by": "a saddle", "ωB97M-V_tunnelling_factor_at_the_highest_saddle": [1.5, 1.3, 1.2, 1.1]}, "doubts": ["A single product has to lose its energy in collisions, so at a reactor's low pressure the rate can be far lower, or the product may fall apart in another way.", "Some of these results are doubtful; see the notes after them."], "notes_on_the_results": {"doubts": ["In ωB97X-D3(BJ) RhH(C2H4)2(acac)(CH3) has a singlet form at least 44 kJ/mol lower, in which a new C–H bond has formed, so it may not last."]}, "run_times": ["search over shapes, conformers and spins, with the learned potential OrbMol-v2, 2 runs (27 to 32 atoms): 146 to 348 s each on 16 vCPUs (AMD EPYC).", "ωB97X-D3(BJ) relaxations and vibrations, and single points in four functionals, in PySCF, 3 runs (27 to 32 atoms): 2,553 to 5,052 s each on 16 vCPUs (Intel Xeon).", "search over shapes, conformers and spins, with the learned potential OrbMol-v2 (5 atoms): 9 s on 4 vCPUs (Intel Xeon).", "ωB97X-D3(BJ) relaxations and vibrations, and single points in four functionals, in PySCF (5 atoms): 15 s on 4 vCPUs (AMD EPYC).", "search for a reaction's path, with the learned potential OrbMol-v2, 2 runs (32 atoms): 875 to 1,619 s each on 16 vCPUs (AMD EPYC, Intel Xeon).", "ωB97X-D3(BJ) saddle search and vibrations, and single points in four functionals, in PySCF, 2 runs (32 atoms): 2,733 to 3,115 s each on 16 vCPUs (AMD EPYC, Intel Xeon)."]}